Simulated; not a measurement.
{"property": "how strain changes a point defect's energies", "host": "silicon", "formula": "Si", "defect": "C on a site of Si", "symbol": "C_Si", "method": "Plane-wave PAW DFT, in a supercell of 256 sites with one k-point away from Γ, Gaussian smearing of 0.01 eV and no symmetry, at 0 K and without vibrations, dispersion or spin–orbit coupling. Each charge starts from its own lowest site, structure and spin, which a search of many sites, rebonded shapes and random moves had found in r²SCAN and HSE06, without strain and with an older build. HSE06 relaxed the atoms to 0.005 eV/Å without strain, and to 0.01 at each strain of the series. DD-r²SCAN and r²SCAN each moved the atoms again, without strain. Each method has its own lattice and elastic constants, and its cutoff's middle is 390 eV in HSE06, 450 eV in DD-r²SCAN and 450 eV in r²SCAN. DD-r²SCAN is a dielectric-dependent global hybrid on r²SCAN, whose 8.5% of exact exchange is the inverse of r²SCAN's optical permittivity. G₀W₀ gives only the slope of the host's gap, on r²SCAN's orbitals and lattice and among 6×6×6 k-points, and warned that its gap or screening isn't converged. Each relaxed cell was searched for lower electronic states. A strained one starts from the unstrained structure and magnetic order, so another form may come lower under strain. Dipoles come from the stress less the perfect supercell's, averaged over the defect's own symmetry.", "known_error": "Against measurements, and as a share of their mean size, HSE06 missed the volumes of 12 dopants in Si, Ge, GaAs and diamond by 20% on average, the pressure shifts of 16 levels in Si, Ge, GaAs and InP by 19%, and the traceless dipoles of 6 defects in Si and diamond by 26%, with every clear sign right. Most of those levels' shifts are largely the band's own. No other host was checked, and so no oxide or nitride.", "definitions": "Strain and stress are positive in tension. The conventional cell's a lies along x and its b in the plane of x and y, and tensors are listed as xx, yy, zz, yz, xz and xy. The elastic dipole is minus the formation energy's slope in the strain, with the atoms' chemical potentials fixed. The relaxation volume is that energy's slope in the pressure, where 1 Å³ is 6.24 meV/GPa. It's the crystal's change of volume at a fixed number of sites. An atom's listed neighbours are only its nearest, and may leave out bonds that are over about a tenth longer. Under biaxial strain the crystal is a film on the named plane with a free face, and under uniaxial stress a bar along the named direction with free sides, both by linear elasticity.", "notes": [], "host_crystal": {"space_group": "Fd-3m", "a_b_c_Å": {"HSE06": [5.439, 5.439, 5.439], "DD-r²SCAN": [5.438, 5.438, 5.438], "r²SCAN": [5.444, 5.444, 5.444]}, "volume_per_atom_Å3": {"HSE06": 20.11, "DD-r²SCAN": 20.1, "r²SCAN": 20.17}, "bulk_modulus_GPa": {"HSE06": 98, "DD-r²SCAN": 99, "r²SCAN": 97}, "elastic_constants_in_HSE06_GPa": {"C11": 169, "C12": 63, "C44": 81}, "band_gap_eV": {"HSE06": 1.14, "DD-r²SCAN": 1.13, "r²SCAN": 0.77}, "gap_under_pressure_meV_per_GPa": {"HSE06": -17.8, "DD-r²SCAN": -17.0, "r²SCAN": -17.7, "G₀W₀": -15.4}}, "states": [{"charge": 0, "net_spin_μB": 0, "structure_in_HSE06": {"point_group_within_0.04_Å": "-43m", "in_words": "One C has 4 Si at 2.01 Å, and lies on a site of Si, which in the perfect crystal has 4 neighbours at a mean 2.35 Å. The host's other largest moves are Si by 0.35 Å, Si by 0.35 Å, Si by 0.35 Å and Si by 0.35 Å.", "nearest_atoms_Å": ["C 0.00 0.00 0.00", "Si 1.16 1.16 1.16", "Si 1.16 -1.16 -1.16", "Si -1.16 1.16 -1.16", "Si -1.16 -1.16 1.16"]}, "Bader_charges_and_volumes_in_HSE06": "C -2.51 e and 19.6 Å³", "elastic_dipole_eV": {"HSE06": [-15.7, -15.7, -15.7, 0.0, 0.0, 0.0], "DD-r²SCAN": [-15.5, -15.5, -15.5, 0.0, 0.0, 0.0], "r²SCAN": [-15.2, -15.2, -15.2, 0.0, 0.0, 0.0]}, "relaxation_volume_Å3": {"HSE06": -25.7, "DD-r²SCAN": -25.2, "r²SCAN": -25.1}, "slopes_of_the_formation_energy": {"meV_per_%_of_biaxial_strain": {"(0 0 1)": {"HSE06": 197, "DD-r²SCAN": 197, "r²SCAN": 192}}, "meV_per_%_of_strain_under_uniaxial_stress": {"[1 1 0]": {"HSE06": 92, "DD-r²SCAN": 92, "r²SCAN": 90}}}}], "agreement_of_the_methods": "Each of the defect's volumes and slopes has 3 methods. Of the 3 that aren't close to zero, they agree on every sign, and their range is a median 2% of the largest size.", "series_in_HSE06": {"hydrostatic_pressure": {"volume_change_%": [-1.5, 0.0, 1.5], "pressure_GPa": [1.52, 0.0, -1.42], "band_gap_eV": [1.109, 1.136, 1.162], "charge_0": {"change_in_formation_energy_meV": [-240, 0, 231], "mean_distance_from_C_to_its_4_nearest_Si_Å": [1.994, 2.006, 2.018]}}, "biaxial_strain_on_(0 0 1)": {"strain_%": [-2.0, -1.0, 0.0, 1.0, 2.0], "stress_GPa": [-3.92, -1.9, 0.0, 1.8, 3.49], "volume_change_per_unit_strain": 1.26, "band_gap_eV": [0.89, 1.015, 1.136, 0.965, 0.799], "charge_0": {"change_in_formation_energy_meV": [-409, -201, 0, 194, 381], "mean_distance_from_C_to_its_4_nearest_Si_Å": [1.986, 1.996, 2.006, 2.016, 2.026]}}, "uniaxial_stress_along_[1 1 0]": {"strain_%": [-1.0, 0.0, 1.0], "stress_GPa": [-1.76, 0.0, 1.7], "volume_change_per_unit_strain": 0.59, "band_gap_eV": [1.027, 1.136, 1.048], "charge_0": {"change_in_formation_energy_meV": [-93, 0, 91], "mean_distance_from_C_to_its_4_nearest_Si_Å": [2.001, 2.006, 2.011]}}}, "run_times": ["HSE06 relaxation and search for lower states of the perfect supercell, in the DFT code (256 atoms): 30 s on one H200.", "HSE06 relaxation and search for lower states, in the DFT code (256 atoms): 44 s on one H200.", "HSE06 relaxations and searches for lower states under strain of the perfect supercell, in the DFT code, 2 runs (256 atoms): 59 to 105 s each on one H100.", "HSE06 relaxations and searches for lower states under strain of the perfect supercell, in the DFT code (256 atoms): 61 s on one H200.", "HSE06 relaxations and searches for lower states under strain, in the DFT code (256 atoms): 263 s on one H200.", "DD-r²SCAN relaxation and search for lower states of the perfect supercell, in the DFT code (256 atoms): 47 s on one H200.", "DD-r²SCAN relaxation and search for lower states, in the DFT code (256 atoms): 52 s on one H200.", "r²SCAN relaxation and search for lower states of the perfect supercell, in the DFT code (256 atoms): 158 s on 16 vCPUs (AMD EPYC).", "r²SCAN relaxation and search for lower states, in the DFT code (256 atoms): 114 s on 16 vCPUs (AMD EPYC)."]}